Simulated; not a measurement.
{"film": "amorphous InGaZnO₄ of low density (5.53 g/cm³)", "defect": "one Cl in place of an O", "series": "Cl atoms in place of O in amorphous InGaZnO₄ of low density (5.53 g/cm³), from site to site", "method": "Plane-wave PAW DFT in our DFT code, at the one k-point (¼, ¼, ¼) and at the film's own fixed lattice. r²SCAN found the structures, with the middle of a smooth cutoff at 330 eV in the searches and then at 540 eV. HSE06, DD-PBE0 and HISS are single points at those structures, at 510 eV. DD-PBE0 has 1/ε∞ = 0.292 of exact exchange, by the film's calculated ε∞, and HISS is a double range-separated hybrid. An even number of electrons was relaxed without spin, and then tested for a lower magnetic state in r²SCAN, but not in the hybrids. \"HSE06, relaxed\" is no single point, but has each structure converged again in HSE06. At each charge DFT relaxed starting structures about the site. Where a first round of those gave a form of the wanted sort, with an even number of electrons, a learned potential proposed more. The lowest form of that sort was taken, which needn't be the lowest in the cell. Where hops were searched, it then settled, step by step, into any lower minimum that it reaches with its charge kept, either over less than 0.2 eV or, if that minimum is no hop away, by a way no higher than its lowest hop. The film wasn't annealed about it. At +1 it's the ion Cl⁻ at the chosen O's site, or within 2.5 Å of it. At −1, r²SCAN searched for a form that traps two further electrons on metals, of which one lies within 4.2 Å of that site or of the ion. Where there is none, or the level (+1/−1) lies over the conduction edge, it's a shallow donor as far as this search shows, and any such trap is at most metastable. Its starts had the ion at or beside its site, so that form and level are for an ion that has had no time to diffuse away. Parting into a neutral vacancy and a distant ion is often lower, and is estimated apart, where both were calculated. That adds the vacancy's formation energy to that of the added ion that is its cell's lowest in r²SCAN, with no interaction or barrier. Charge 0 wasn't searched, since all three traps of one electron that we tested gave it to the band in a larger cell. A hop moves the defect by over 1.5 Å, or changes which anions are bonded to each other. It keeps its charge all the way, and in r²SCAN has a barrier back of at least 0.15 eV. Ways on which the charge leaves for a band weren't aimed at, and don't count. A move of under 2.5 Å counts only if the ion both loses a metal and gains one. Changing places with an O was hardly searched. A hop may only cross the void that it's in, and leaving that can take several times as much, so the lowest doesn't show how mobile it is. Its hops were aimed at places between the film's atoms. Most leave its own site vacant, though an O may move in. Those by way of a second vacancy, which may be far lower, weren't searched. A hop's barrier is r²SCAN's highest saddle over the start, with no zero-point energy or correction for images. Where it has several, those within 0.1 eV of that one were tested too, and some lower ones, as where its prefactor is large. Its rate adds the waiting time over any of them that lengthens the wait by a quarter or more in some method. An untested one may still be the slowest. A rate is along that one way, and counts no time in any minimum but the start. A hop's end may fall further. A single hop may be undone, so these aren't the activation energies of diffusion. Climbing-image nudged elastic bands (NEBs) ran towards the likeliest neighbouring minima. A saddle was sought at each hump, and any that converged was relaxed down both sides, until saddles, or NEBs with no hump, joined the two ends, or a few rounds had run. The lowest hops found are given, with each sort of end in turn. Rates are from harmonic transition-state theory with quantum modes and no thermal expansion, times Skodje and Truhlar's tunnelling factor for a parabolic barrier. A prefactor is one saddle's rate divided by exp(−barrier/kT), so it includes the zero-point energy, which the barrier leaves out. Every method's rate has r²SCAN's prefactor, in which any other mode within 15 cm⁻¹ of zero counts as 15. The modes are the whole cell's, at the lower cutoff. Structures and charges are r²SCAN's. A way that was still unjoined after a few rounds of NEBs was dropped, unless those put it under every joined hop, in which case more were run. In, Ga and Zn count as bonded to O, F or N within 2.65, 2.35 and 2.5 Å, and to Cl within 0.35 more. Two anions are bonded within 2.1 Å, or 2.3 with Cl. A metal's count of O leaves out an added O₂. Its bond to O is broken or made if it passes that length by 0.15 Å on both sides.", "film's_making": "The film is modelled by 8 cubic, periodic and stoichiometric cells of 168 atoms, with no surface and no hydrogen of their own. A learned potential cooled each from a melt, at 10 K/ps from 1,900 to 700 K, in a swollen box that it then released, which left it less dense, with wider voids. r²SCAN relaxed the cells to zero pressure, though a cube keeps a shear stress of about 1 GPa, and aged them: it put a vacancy (neutral, and +2) or a proton at each O, or a hydride beside each metal atom, relaxed, undid that and relaxed again, and kept any form that was over 0.04 eV lower with no O–O or metal–metal bond. A wider search can still find lower ones. A sputtered or ALD film isn't made so, and its structure may differ.", "known_errors": "At 14 sites of seven such defects in two compositions, r²SCAN's search was repeated with about twice the starts and paths. Two, of F and Cl in an O's place, found lower starts and hadn't ended. Of the others' 14 lowest barriers, eight stayed within 0.05 eV, and six fell, by 3 to 23%, so a lower hop is often missed. Converged again in cells four times as large, in r²SCAN at the lower cutoff, 13 barriers moved by 0.06 eV (root mean square; 4% of their mean), and one of them by about 20%. Another, which moves 26 atoms, didn't converge there. At the same structures, 94 r²SCAN barriers, none of them O₂'s, differed in VASP by 0.05 eV (root mean square; 4% of their mean), and the oxide ion's by 9%. Against the RPA at the same structures, 131 barriers of F, Cl, N₂ and the oxide ion differed by 8% in r²SCAN, 4% in HSE06, 5% in DD-PBE0 and 14% in HISS (root mean squares, over their mean of 1.3 eV). These defects' prefactors weren't tested, and nor was the harmonic approximation.", "lab_check": "We know of no measured barrier or rate that is surely this defect's, so these values are unchecked.", "cell": {"atoms": "In24 Ga24 Zn24 O96", "side_Å": 12.94, "film's_density_g/cm³": 5.53}, "site": "cell 2, site 166 (In3Ga), an O that was chosen at random, apart from its cell's others", "charges": [{"charge": "+1", "start": {"it_is": "a chloride ion", "its_anions": [{"atom": "Cl", "its_metals_(and_how_many_O_each_has)": "In at 2.45 Å (5 O), Ga at 2.47 Å (4 O), In at 2.62 Å (5 O), In at 2.75 Å (4 O)", "Bader_charge_e": -0.66}]}, "search": "18 relaxations at neighbouring places, 21 NEBs and 22 saddles, some of which may be the same", "hops": [{"hop": "Cl moves to another place", "its_move_Å": 2.94, "its_metals": {"kept": "In2", "lost": "InGa", "gained": "Ga"}, "from_its_site_at_the_start_and_the_end_Å": [0.3, 2.7], "an_O_ends_within_1_Å_of_where_it_was": false, "saddles_on_the_way": 4, "film's_change": {"furthest_move": "Cl by 2.94 Å", "move_over_0.5_Å": "1 Cl, 3 Zn and 2 O", "bonds_broken": "3 Zn–O", "bonds_made": "4 Zn–O"}, "saddle": {"its_unstable_mode_moves_most": "Cl", "its_anions": [{"atom": "Cl", "its_metals_(and_how_many_O_each_has)": "In at 2.50 Å (3 O), In at 2.75 Å (5 O), In at 2.91 Å (5 O)", "Bader_charge_e": -0.66}], "atoms_within_3.5_Å_of_the_moving_Cl_xyz": "Cl 0.00 0.00 0.00; In 1.41 0.04 -2.07; In -1.03 2.46 -0.65; O -2.39 1.36 0.48; O 0.83 2.02 -1.82; O 0.65 -2.47 -1.28; Ga 1.55 -0.80 2.29; In -2.86 -0.47 -0.18; O 1.09 1.03 2.53; O 1.29 -2.37 1.29; O -1.93 -2.14 0.83; Ga -0.27 -3.06 0.27; Zn 2.73 -1.96 0.01; O 2.79 1.92 0.38; Ga 1.57 2.66 1.54", "imaginary_wavenumber_cm⁻¹": 78}, "end": {"it_is": "a chloride ion", "its_anions": [{"atom": "Cl", "its_metals_(and_how_many_O_each_has)": "Ga at 2.35 Å (4 O), In at 2.73 Å (4 O), In at 2.91 Å (5 O)", "Bader_charge_e": -0.68}]}, "end_over_the_start_eV": {"r²SCAN": 0.91, "HSE06": 0.94, "DD-PBE0": 0.96, "HISS": 1.04, "HSE06, relaxed": 0.94}, "barrier_eV": {"r²SCAN": 1.29, "HSE06": 1.41, "DD-PBE0": 1.46, "HISS": 1.63, "HSE06, relaxed": 1.4}, "barrier's_range_across_methods": {"eV": 0.34, "percent_of_their_mean": 24}, "zero-point_change_eV": -0.06, "rates": {"100 °C": {"prefactor_THz": 180.0, "log10_of_the_rate_per_second": {"r²SCAN": -3.2, "HSE06": -4.7, "DD-PBE0": -5.5, "HISS": -7.8, "HSE06, relaxed": -4.7}, "range_in_decades": 4.6}, "250 °C": {"prefactor_THz": 140.0, "log10_of_the_rate_per_second": {"r²SCAN": 1.7, "HSE06": 0.6, "DD-PBE0": 0.1, "HISS": -1.6, "HSE06, relaxed": 0.7}, "range_in_decades": 3.3}, "400 °C": {"prefactor_THz": 130.0, "log10_of_the_rate_per_second": {"r²SCAN": 4.4, "HSE06": 3.6, "DD-PBE0": 3.2, "HISS": 1.9, "HSE06, relaxed": 3.6}, "range_in_decades": 2.6}}}], "barriers_of_the_other_hops_that_were_found,_in_r²SCAN_at_the_lower_cutoff_eV": [2.1, 2.78, 3.07], "notes": ["r²SCAN's search also met a minimum 1.47 eV under the start, with the defect 2.9 Å away and 7 of the atoms moved by over 0.5 Å."]}], "note_on_the_runs": "A run of rough relaxations has up to four, with the time of all and the steps of the longest.", "run_times": ["rough r²SCAN relaxations of a search, in our DFT code, 5 runs (168 atoms): 525 to 1,791 s each on 4 vCPUs (AMD EPYC, Intel Xeon).", "rough r²SCAN bands, with their saddles and descents, in our DFT code, 21 runs (168 atoms): 154 to 4,898 s each on 4 vCPUs (AMD EPYC, Intel Xeon).", "r²SCAN saddle search and single point, in our DFT code (168 atoms): 233 s on 8 vCPUs (AMD EPYC).", "single points in HSE06, DD-PBE0, HISS, with the search for lower states, in our DFT code, 2 runs (168 atoms): 43 to 51 s each on one H100.", "HSE06 saddle search and single point, in our DFT code (168 atoms): 31 s on one H100.", "r²SCAN relaxation and single point, in our DFT code (168 atoms): 180 s on 8 vCPUs (AMD EPYC).", "HSE06 relaxation and single point, in our DFT code (168 atoms): 27 s on one H100.", "the whole cell's rough r²SCAN force constants, by finite differences, in our DFT code, 2 runs (168 atoms): 183 to 186 s each on one H100."]}